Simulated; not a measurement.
{"formula": "Y5Ta2C7", "space_group": "Cmmm", "property": "magnetic ground state among collinear orders", "method": {"name": "r²SCAN", "program": "dft", "known_error": "On metals with no moment on V to Ni or in an f shell in our tests, it told rightly whether a magnet has a net moment or is an antiferromagnet in 4 of 7, gave moments to 7 of 18 that have no magnetic order, and made weak magnets' moments several times too large. Its competing phases and elements may have used any of our builds. Put on one zero, their energies agreed within 0.13 meV per atom in nine of ten, but about one magnetic run in fifty ended in another state."}, "notes": ["The moments are spins alone, and a site's is that within a sphere whose radius is about 0.4 of its atom's shortest bond.", "A label such as Y1 counts that element's sites, in the structure's order.", "The values leave out spin–orbit coupling."], "caution": "Some of these results are doubtful; see the notes after them.", "values": {"magnetic_order": "antiferromagnetic", "kind_of_order_is_decided_in_this_method": true, "net_moment_μB_per_formula_unit": 0.0, "site_moments_μB": {"Y1": [0.06, -0.06], "Y2": [0.04, -0.04], "Ta": [0.07, -0.07]}, "list_of_orders": [{"order": "spins opposed in all of the Ta–Y2 pairs at 3.23 Å, all of the Y2–Y2 pairs at 3.85 Å and all of the Ta–Ta pairs at 4.28 Å", "energy_meV_per_magnetic_atom": -5.3}, {"order": "the ground state's order (spins opposed in all of the Ta–Y2 pairs at 3.23 Å, all of the Y1–Y2 pairs at 3.56 Å, none of the Y2–Y2 pairs at 3.85 Å and all of the Ta–Ta pairs at 4.28 Å)", "energy_meV_per_magnetic_atom": -5.3}, {"order": "spins opposed in none of the Ta–Y2 pairs at 3.23 Å, none of the Y1–Y2 pairs at 3.56 Å and half of the Ta–Ta pairs at 4.28 Å", "energy_meV_per_magnetic_atom": -2.1}, {"order": "parallel spins", "energy_meV_per_magnetic_atom": 0}]}, "structure": {"cell": {"a": 8.234, "b": 14.936, "c": 3.469}, "sites": [["Y", "2a", 0, 0, 0], ["Y", "8q", 0.203, 0.3711, 0.5], ["Ta", "4i", 0, 0.21, 0], ["C", "2b", 0.5, 0, 0], ["C", "4e", 0.25, 0.25, 0], ["C", "4g", 0.3359, 0, 0], ["C", "4j", 0, 0.124, 0.5]], "relaxed_in": "r²SCAN", "starting_structure": "a guess, made by putting other elements into another crystal's structure, and relaxing or resizing it with learned potentials"}, "ground_state": {"method": "r²SCAN", "program": "dft", "energy_above_hull_meV_per_atom": 23}, "notes_on_the_results": {"notes": ["By their coarse meshes of k-points, the list's energies can be several meV off.", "Spins are parallel out to 3.14 Å, and opposed in all of the Ta–Y2 pairs at 3.23 Å and in none of the Y2–Y2 pairs at 3.34 Å. Each spin is spread over several atoms or lies between them. The spin density's absolute value adds up to 1.65 μB per formula unit, and the moments within atomic spheres, without their signs, to 0.36. The state that counts as parallel spins has a net moment of 1.41 μB per formula unit. DFT often gives a metal weak moments that the real one lacks, so this one's may not be real.", "This is the lowest state found from 15 collinear starts. The list's distances and energies, per Y or Ta atom, are from rougher runs with fewer k-points, on the structure relaxed from parallel spins. With the two compared states relaxed and with the full k-points, this state lies 5.9 meV per Y or Ta atom below parallel spins. Most of the moment lies outside the spheres of the atoms that count as magnetic, so these energies aren't couplings between those atoms' spins. The list leaves out the starts that lost their opposed spins, or that were compared only on other k-points, and some higher states. With the full k-points, the start that is lowest in the list ends 0.3 meV per Y or Ta atom above this order, before either is relaxed."]}}